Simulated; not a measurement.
{"property": "cleavage with guests", "host": "Al", "host_structure": "fcc", "plane": "(1 1 1)", "guest": "W on Al sites", "coverage": "3.63 per nm², which is 1 in 4 of the plane's own cells", "series": ["The cleavage of fcc Al on (1 1 1), with guests on Al sites, 1 in 4 cells", "The cleavage of fcc Al on (1 1 1), with W on Al sites"], "definition": "The guests lie in an ordered sheet at the cut. The work of separation is the energy to part the crystal at a cut, per unit area, and so is the sum of the two new faces' energies. The rigid one moves the two sides apart with no atom relaxed, and the traction is its slope with the opening. The relaxed work's change for each guest is the guest's energy on the new face less that in the crystal, which is the segregation energy in Rice and Wang's theory of embrittlement. A negative one weakens the crystal. The number of guests is fixed, as in a fast fracture, and every cell is neutral. The relaxed work takes them from their lowest form in the crystal to their lowest on a face, and the rigid one parts the crystal as it has relaxed around them. The rigid values are those of one cut. The cut one layer further along, or one that leaves the guests on the other half, can be weaker. Other defects of the same atoms in the crystal, such as an interstitial guest beside a vacancy, weren't searched, and may be lower. The z axis is the plane's normal, so a slab's upper face is (1 1 1).", "method": "r²SCAN in VASP 6.6.1 (a patched build), on 28 sites that are 16.1 Å thick, in a cell of 5.64 × 5.64 Å at 60°, with about 12.5 Å of vacuum once they're apart. The learned potential PET-MAD ranked the plane's cuts, of which r²SCAN's lowest was taken, and searched the clean faces for a reconstruction in this cell. It then relaxed the guest from the faces' outermost Al sites, and from each sort of Al site in the crystal, in 22 relaxations. r²SCAN relaxed the lowest forms, and every value and structure here is DFT's. In the crystal the plane's lattice and the cell's lean were held, and its height relaxed on the coarser mesh, so the traction at no opening isn't quite zero. Moments were tried with the guest in the crystal and on a face. Proposed forms in which a layer peels off, or a whole dense plane of a clean face slides onto other sites, were left out, since in a metastable crystal they begin another phase. The slab's middle, with 4 of its atoms, was held as in the crystal. The rest was relaxed on 48 k-points, and the energy is on 121 k-points, with Methfessel–Paxton smearing of 0.4 eV and, where its faces differ, a dipole correction. A relaxation had that only if the slab has a gap and its two vacuum levels differ by over 1 eV. The closed cell has the same points in the plane, and its cut was opened by lengthening its third vector, with fewer points along that as it opens, which can move the curve's tail by up to 3% of the work. All values are from plane waves to 600 eV and the PAW datasets Al and W_sv_GW. Stresses were corrected for the basis's Pulay stress. The clean cells were run without spin. PBEsol, RPBE and r²SCAN+rVV10 repeated the key energies, and the traction at r²SCAN's peak, as single points on its structures, strained to their own lattices, but for r²SCAN+rVV10, which is on r²SCAN's. The other functionals had the starting moments of r²SCAN's magnetic states, and tried no others. Bader's charges are from critic2. Neighbours are listed out to 3.44 Å, or to 1.22 times the nearest one's distance if that is more, and gaps are those on the k-mesh. There is no spin–orbit coupling, zero-point motion or temperature.", "known_errors": "On the cases calculated so far, the main method missed its check against published measurements, most of them taken from abstracts or at second hand: against solutes' measured enthalpies of segregation to elements' surfaces, the sign was right in 63 of 69. The size was off by 85% (0.33 eV) at the median of 30, and typically 1.7 times the measured one, and the order was right in 87% of the pairs whose measurements differ by over 30%. In a few tests, a finer k-mesh, a thicker slab or single points in a second code, our DFT code, moved a guest's change in the relaxed work by about 0.01 eV, or under 1% of its cell's work. A harder search of 9 random cases moved none by over 0.01 eV. Those forms are included, but a face, or a guest on a site, may have a lower one too. The changes in the rigid work and the traction depend far more on the guest's form, and on how it lies to the cut: with N in AlN, two equally low forms give the first as 0.0 and −1.0 eV. ", "change_in_the_relaxed_work_eV_per_guest": {"r2SCAN": 0.55, "PBEsol": 0.67, "RPBE": 0.58, "r2SCAN+rVV10": 0.61}, "agreement_on_that_change": "The methods agree on the sign. They span 0.12 eV, or 20% of their mean size.", "change_in_the_relaxed_work_percent": {"r2SCAN": 17.0, "PBEsol": 19.8, "RPBE": 21.6, "r2SCAN+rVV10": 16.0}, "change_in_the_rigid_work_eV_per_guest": {"r2SCAN": 0.76, "PBEsol": 0.92, "RPBE": 0.8, "r2SCAN+rVV10": 0.82}, "change_in_the_peak_traction_percent": {"r2SCAN": 24.4, "PBEsol": 32.0, "RPBE": 30.6, "r2SCAN+rVV10": 24.6}, "agreement_on_the_traction's_change": "The methods agree on the sign. They span 7.6 percentage points, or 27% of their mean size.", "relaxed_work_of_separation_J_per_m2": {"with_guests": {"r2SCAN": 2.21, "PBEsol": 2.34, "RPBE": 1.842, "r2SCAN+rVV10": 2.56}, "clean": {"r2SCAN": 1.89, "PBEsol": 1.954, "RPBE": 1.514, "r2SCAN+rVV10": 2.2}}, "peak_traction_GPa": {"with_guests": {"r2SCAN": 16.9, "PBEsol": 16.0, "RPBE": 14.1, "r2SCAN+rVV10": 17.4}, "clean": {"r2SCAN": 13.6, "PBEsol": 12.1, "RPBE": 10.8, "r2SCAN+rVV10": 14.0}}, "cut": {"bonds_broken_in_the_cell": "12 Al–Al of 2.82 Å", "outermost_atoms": "4 Al on both faces", "gap_between_its_atomic_planes_ang": 2.3}, "perfect_crystal_r2SCAN": {"space_group": "Fm-3m (225)", "conventional_cell_to_which_the_indices_refer": {"a_ang": 3.988}, "atoms": [{"element": "Al", "neighbours_ang": "12 Al at 2.820", "bader_charge_e": 0.0}]}, "guest_in_the_crystal_r2SCAN": {"distance_from_the_cut's_middle_ang": 1.12, "neighbours_ang": "6 Al at 2.770, 6 Al at 2.820", "bader_charge_e": -2.96, "expansion_along_the_normal_on_the_coarser_mesh_ang": -0.1, "that_on_the_finer_mesh_estimated_from_its_remaining_stress_ang": -0.05, "starts_on_the_coarser_mesh": [{"start": "one of the search's", "ended": "as the one given"}], "structure": {"cell_ang": [[5.64, 0.0, 0.0], [2.82, 4.884, 0.0], [-2.82, -1.628, 16.017]], "atoms_ang": ["Al 1.410 0.814 1.184", "Al 2.827 1.632 3.414", "Al 4.230 2.442 5.700", "Al 5.637 3.255 8.013", "Al 7.050 4.070 10.290", "Al 8.467 4.888 12.626", "Al 2.827 3.252 1.103", "Al 4.230 4.062 3.414", "Al 5.637 4.886 5.716", "Al 7.050 5.702 8.013", "Al 8.467 6.509 10.315", "Al 9.870 7.319 12.626", "Al 11.280 8.141 14.873", "Al 4.230 0.822 1.103", "Al 5.633 1.632 3.414", "Al 7.050 2.439 5.716", "Al 8.463 3.255 8.013", "Al 9.870 4.078 10.315", "Al 11.273 4.888 12.626", "Al 12.690 5.699 14.873", "Al 5.633 3.252 1.103", "Al 7.050 4.070 3.440", "Al 8.463 4.886 5.716", "Al 9.870 5.699 8.029", "Al 11.273 6.509 10.315", "Al 12.690 7.327 12.545", "Al 14.100 8.141 14.873", "W 9.870 5.699 14.873"]}}, "guest_on_a_face_r2SCAN": {"face": "upper", "height_over_the_host's_outermost_atom_ang": -0.26, "neighbours_ang": "3 Al at 2.646, 6 Al at 2.832", "bader_charge_e": -2.26, "work_function_eV": {"upper_face": 4.19, "lower_face": 4.07}, "starts_on_the_coarser_mesh": [{"start": "one of the search's", "ended": "as the one given"}], "structure": {"cell_ang": [[5.64, 0.0, 0.0], [2.82, 4.884, 0.0], [0.0, 0.0, 26.3]], "atoms_ang": ["Al 1.408 0.812 6.202", "Al 2.818 1.626 8.527", "Al 4.228 2.440 10.831", "Al 5.638 3.254 13.158", "Al 7.048 4.068 15.464", "Al 8.465 4.886 17.773", "Al 2.820 3.252 6.204", "Al 4.228 4.067 8.527", "Al 5.632 4.885 10.835", "Al 7.048 5.696 13.158", "Al 8.467 6.504 15.457", "Al 9.868 7.316 17.773", "Al 11.287 8.133 20.128", "Al 4.228 0.814 6.204", "Al 5.637 1.626 8.527", "Al 7.048 2.434 10.835", "Al 8.458 3.254 13.158", "Al 9.868 4.079 15.457", "Al 11.271 4.886 17.773", "Al 12.688 5.707 20.128", "Al 5.635 3.252 6.204", "Al 7.048 4.068 8.531", "Al 8.463 4.885 10.835", "Al 9.868 5.696 13.158", "Al 11.268 6.504 15.457", "Al 12.688 7.324 17.692", "Al 14.088 8.133 20.128", "W 9.868 5.696 19.865"]}}, "clean_slab_r2SCAN": {"work_function_eV": 4.08, "largest_move_from_the_crystal's_sites_ang": 0.04}, "rigid_opening_with_guests_r2SCAN": {"columns": ["opening_ang", "energy_J_per_m2", "traction_GPa"], "rows": ["0 | 0.0 | -0.55", "0.25 | 0.19 | 13.4", "0.45 | 0.499 | 16.8", "0.51 | 0.6 | 16.9", "0.65 | 0.833 | 16.2", "0.9 | 1.203 | 13.2", "1.4 | 1.712 | 7.59", "2.2 | 2.104 | 2.97", "apart | 2.337 | –"]}, "rigid_opening_clean_r2SCAN": {"columns": ["opening_ang", "energy_J_per_m2", "traction_GPa"], "rows": ["0 | 0.0 | 0.33", "0.25 | 0.172 | 11.3", "0.45 | 0.427 | 13.6", "0.65 | 0.695 | 12.9", "0.9 | 0.986 | 10.3", "1.4 | 1.387 | 5.84", "2.2 | 1.692 | 2.41", "apart | 1.893 | –"]}, "run_times": ["r²SCAN relaxation of the crystal, in VASP (1 atoms): 97 s on 16 vCPUs (AMD EPYC).", "a search of cuts and their faces on the learned potential PET-MAD (7 atoms): 77 s on 16 vCPUs (AMD EPYC).", "r²SCAN relaxation of a slab, in VASP (7 atoms): 46 s on 16 vCPUs (AMD EPYC).", "r²SCAN relaxation of a slab, from a shake, in VASP (7 atoms): 198 s on 16 vCPUs (AMD EPYC).", "a search of faces in a wider cell on the learned potential PET-MAD (28 atoms): 206 s on 16 vCPUs (AMD EPYC).", "r²SCAN relaxation of a slab, in VASP, 2 runs (28 atoms): 111 to 327 s each on 32 vCPUs (AMD EPYC).", "r²SCAN relaxation of a slab, from a shake, in VASP (28 atoms): 769 s on 32 vCPUs (AMD EPYC).", "a search of a guest's sites on the learned potential PET-MAD (28 atoms): 80 s on 16 vCPUs (AMD EPYC).", "r²SCAN single point of the closed cell, in VASP, 3 runs (28 atoms): 97 to 381 s each on 32 vCPUs (AMD EPYC, Intel Xeon).", "r²SCAN single point of a slab, in VASP, 4 runs (28 atoms): 180 to 783 s each on 32 vCPUs (AMD EPYC).", "r²SCAN single point of a partly opened cut, in VASP, 13 runs (28 atoms): 197 to 575 s each on 32 vCPUs (AMD EPYC, Intel Xeon).", "PBEsol relaxation of the crystal, in VASP (1 atoms): 20 s on 16 vCPUs (AMD EPYC).", "PBEsol single point of the closed cell, in VASP, 2 runs (28 atoms): 127 to 165 s each on 32 vCPUs (AMD EPYC).", "PBEsol single point of a slab, in VASP, 4 runs (28 atoms): 73 to 159 s each on 32 vCPUs (AMD EPYC, Intel Xeon).", "PBEsol single point of a partly opened cut, in VASP, 2 runs (28 atoms): 100 to 198 s each on 32 vCPUs (AMD EPYC).", "RPBE relaxation of the crystal, in VASP (1 atoms): 23 s on 16 vCPUs (AMD EPYC).", "RPBE single point of the closed cell, in VASP, 2 runs (28 atoms): 101 to 163 s each on 32 vCPUs (AMD EPYC).", "RPBE single point of a slab, in VASP, 4 runs (28 atoms): 60 to 146 s each on 32 vCPUs (AMD EPYC, Intel Xeon).", "RPBE single point of a partly opened cut, in VASP, 2 runs (28 atoms): 137 to 150 s each on 32 vCPUs (AMD EPYC).", "r²SCAN+rVV10 single point of the closed cell, in VASP, 2 runs (28 atoms): 144 to 372 s each on 32 vCPUs (AMD EPYC, Intel Xeon).", "r²SCAN+rVV10 single point of a slab, in VASP, 4 runs (28 atoms): 183 to 915 s each on 32 vCPUs (AMD EPYC).", "r²SCAN+rVV10 single point of a partly opened cut, in VASP, 2 runs (28 atoms): 329 to 382 s each on 32 vCPUs (AMD EPYC, Intel Xeon).", "r²SCAN trial of moments, in VASP, 2 runs (28 atoms): 439 to 623 s each on 32 vCPUs (AMD EPYC, Intel Xeon).", "r²SCAN relaxation of the crystal with its guest, in VASP (28 atoms): 434 s on 32 vCPUs (AMD EPYC)."]}